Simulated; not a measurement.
{"subject": "Diffusion of B as an interstitial along the (113) twin boundary of TiSi2 (C54)", "series": ["Interstitials diffusing along the (113) twin boundary of TiSi2 (C54), in which the moving element changes", "Diffusion of B as an interstitial along grain boundaries of TiSi2 (C54), in which the boundary changes"], "method": "Plane-wave PAW r²SCAN, at a cutoff of 360 eV, with no spin–orbit coupling, zero-point energy, tunnelling or entropy. The periodic cell has 144 sites and one defect, 8.3 Å from its images. Its size is fixed, as are the atoms at its second boundary, 14.3 Å away. The perfect crystal's cell has 96 sites, and meshes that are about as dense. A learned potential proposed the defect's forms and the hops between them, some of several atoms at once, within about 4.5 Å of the boundary. An optimiser of ours then relaxed on r²SCAN's forces the forms that might be lowest, and the forms and saddles of the lowest routes, aiming at 0.03 eV/Å, on 5 k-points and with a Gaussian smearing of 0.25 eV. Those runs had no spin. Hops in which atoms pass from site to site in a ring round the cell, or that take an antisite about half its width from the rest of the defect, were left out. Each relaxed hop was traced from end to end, in steps that move no atom by more than about 1 Å, so a short one may have no points but its ends and its top. No frequencies were calculated. Each energy is a single point on 28 k-points, with a search for lower electronic states, extrapolated from a smearing of 0.15 eV. There the program solves a few k-points and interpolates to the rest, and the search's trials take a coarser mesh. The other methods are such single points on r²SCAN's deciding structures, on 28 k-points, scaled to their own volume of TiSi2: PBEsol (330 eV, lengths × 0.996) and RPBE (330 eV, lengths × 1.0114). Lengths, charges and moments are r²SCAN's. A route is a chain of hops that carries B on without end, at least partly along the named direction, and its migration barrier is its highest point over that defect's lowest form. Each migration barrier counts from the lowest state in its own cell, so where the boundary binds the mover it can have a higher one than the crystal and still carry more.", "known_errors": "In random cases without a gap, a second search, twice as hard and on another potential, changed the easiest direction's value by 0.03 eV on average (2% of the mean value), and by over 0.1 eV in 4 of 32, and the other direction's by 0.02 eV on average (1% of the mean value), and by over 0.1 eV in 3 of 32. In tests, mostly of metals' grain boundaries, a new search in a cell of about twice the area changed the easiest direction's value by 0.15 eV on average (8% of the mean value), and by over 0.1 eV in 7 of 12, and the other direction's by 0.13 eV on average (6% of the mean value), and by over 0.1 eV in 3 of 11. One ordered boundary or interface at 0 K isn't a real one, which is more disordered and has many routes.", "lab_check": "Too few measurements could be compared to pass or fail our migration barriers in conducting compounds. The mean error of r²SCAN was 1.56 eV for 3 loosely measured activation energies of guests in films of TiN (205% of their size, with all of ours too high). Such measurements disagree widely, and a film may have open gaps between its grains.", "clean_boundary": {"method": "r²SCAN", "crystal": "C54", "disorientation_deg": 68.98, "energy_J_m2": 1.369, "excess_volume_A": 0.21, "roomiest_hole_radius_A": 2.13, "roomiest_hole_radius_in_the_bulk_A": 1.74, "repeat_in_coincidence_cells": 1, "found_by": "A search of 7,218 trials on interatomic potentials, ranked by the learned PET-MAD, varied the grains' slide, the boundary's number of atoms and its repeat, at the crystal's composition. r²SCAN relaxed the lowest candidates, and this is the lowest of those that ended soundly, or the simplest that ties with it. Another form lies within 3% of its energy."}, "in_the_perfect_crystal": [{"defect": "B as an interstitial", "searched": {"PET-MAD": {"starts": 29, "forms": 2, "paths": 24}, "r²SCAN": {"forms": 1, "paths": 1}}, "forms": [{"form": "A", "B": {"neighbours_A": {"Si": [2.0, 2.0, 2.03, 2.03]}, "next_atom_beyond_those_A": 2.49, "Voronoi_volume_A3": 9.4, "Bader_charge_e": -2.35}, "over_the_lowest_form_eV": {"r²SCAN": 0.0}}], "main_hops": [{"hop": 1, "between_forms": ["A", "A"], "atoms_that_move_A": [["B", 2.4]], "B_at_the_top": {"neighbours_A": {"Si": [1.93, 2.02, 2.3], "Ti": [2.21]}, "next_atom_beyond_those_A": 2.56, "Voronoi_volume_A3": 11.2}, "top_over_its_two_ends_eV": {"r²SCAN": [1.71, 1.71]}, "top_over_the_lowest_form_eV": {"r²SCAN": 1.71}}], "lowest_route_in_any_direction": {"hops_in_a_repeat": 2, "repeat_A": 4.75, "highest_hop": 1, "migration_barrier_eV": {"r²SCAN": 1.71, "PBEsol": 1.75, "RPBE": 1.6}}}], "at_the_boundary": [{"defect": "B as an interstitial", "searched": {"PET-MAD": {"starts": 224, "forms": 82, "paths": 755}, "r²SCAN": {"forms": 13, "paths": 10, "further_tops_looked_at": 70}}, "forms": [{"form": "A", "B": {"height_A": 1.11, "neighbours_A": {"Si": [2.0, 2.08, 2.1]}, "next_atom_beyond_those_A": 2.4, "Voronoi_volume_A3": 10.5, "Bader_charge_e": -1.92}, "over_the_lowest_form_eV": {"r²SCAN": 0.0}}, {"form": "B", "B": {"height_A": 0.46, "neighbours_A": {"Si": [2.02, 2.06, 2.2], "Ti": [2.33, 2.57, 2.58, 2.63, 2.65]}, "next_atom_beyond_those_A": 3.29, "Voronoi_volume_A3": 11.5, "Bader_charge_e": -1.7}, "atoms_between_sites": ["B", "Si", "Si", "Si"], "host_atoms_well_off_their_sites": 3, "over_the_lowest_form_eV": {"r²SCAN": 0.27}}, {"form": "C", "B": {"height_A": 0.74, "neighbours_A": {"Si": [2.0, 2.07, 2.08, 2.12]}, "next_atom_beyond_those_A": 2.45, "Voronoi_volume_A3": 10.5, "Bader_charge_e": -1.98}, "atoms_between_sites": ["B", "Si", "Si"], "host_atoms_well_off_their_sites": 2, "over_the_lowest_form_eV": {"r²SCAN": 0.32}}, {"form": "D", "B": {"height_A": 1.51, "neighbours_A": {"Si": [2.1, 2.1, 2.11, 2.22], "Ti": [2.32, 2.34, 2.54]}, "next_atom_beyond_those_A": 3.02, "Voronoi_volume_A3": 10.8, "Bader_charge_e": -1.68}, "atoms_between_sites": ["B", "Si"], "host_atoms_well_off_their_sites": 1, "over_the_lowest_form_eV": {"r²SCAN": 0.51}}, {"form": "E", "B": {"height_A": 0.34, "neighbours_A": {"Si": [2.04, 2.12, 2.18, 2.19, 2.32], "Ti": [2.53, 2.56]}, "next_atom_beyond_those_A": 2.74, "Voronoi_volume_A3": 10.4, "Bader_charge_e": -1.63}, "over_the_lowest_form_eV": {"r²SCAN": 0.64}}, {"form": "F", "B": {"height_A": 2.4, "neighbours_A": {"Si": [2.01, 2.12, 2.12, 2.13]}, "next_atom_beyond_those_A": 2.47, "Voronoi_volume_A3": 10.8, "Bader_charge_e": -1.89}, "atoms_between_sites": ["B", "Si"], "host_atoms_well_off_their_sites": 1, "over_the_lowest_form_eV": {"r²SCAN": 1.07}}], "main_hops": [{"hop": 1, "between_forms": ["D", "C"], "atoms_that_move_A": [["B", 2.24], ["Si", 1.14], ["Si", 0.96], ["Si", 0.84]], "B_at_the_top": {"height_A": 1.15, "neighbours_A": {"Si": [1.99, 2.06, 2.1]}, "next_atom_beyond_those_A": 2.38, "Voronoi_volume_A3": 11.4, "Bader_charge_e": -1.77}, "top_over_its_two_ends_eV": {"r²SCAN": [0.46, 0.65]}, "top_over_the_lowest_form_eV": {"r²SCAN": 0.96}}, {"hop": 2, "between_forms": ["D", "E"], "atoms_that_move_A": [["Si", 1.61], ["B", 1.58]], "B_at_the_top": {"height_A": 1.03, "neighbours_A": {"Si": [1.96, 2.06, 2.14, 2.2], "Ti": [2.36]}, "next_atom_beyond_those_A": 2.55, "Voronoi_volume_A3": 10.5, "Bader_charge_e": -1.83}, "top": "A saddle that converged only to 0.20 eV/Å.", "top_over_its_two_ends_eV": {"r²SCAN": [0.52, 0.38]}, "top_over_the_lowest_form_eV": {"r²SCAN": 1.02}}, {"hop": 3, "between_forms": ["D", "F"], "atoms_that_move_A": [["B", 1.9]], "B_at_the_top": {"height_A": 2.16, "neighbours_A": {"Si": [2.02, 2.09, 2.25, 2.28], "Ti": [2.42, 2.42, 2.53]}, "next_atom_beyond_those_A": 2.82, "Voronoi_volume_A3": 11.0, "Bader_charge_e": -1.64}, "top_over_its_two_ends_eV": {"r²SCAN": [0.6, 0.04]}, "top_over_the_lowest_form_eV": {"r²SCAN": 1.11}}, {"hop": 4, "between_forms": ["C", "E"], "atoms_that_move_A": [["B", 2.19], ["Si", 0.96]], "B_at_the_top": {"height_A": 0.48, "neighbours_A": {"Si": [1.89, 1.94, 2.35], "Ti": [2.2, 2.33]}, "next_atom_beyond_those_A": 2.74, "Voronoi_volume_A3": 10.8, "Bader_charge_e": -1.85}, "top_over_its_two_ends_eV": {"r²SCAN": [0.98, 0.65]}, "top_over_the_lowest_form_eV": {"r²SCAN": 1.3}}, {"hop": 5, "between_forms": ["B", "E"], "atoms_that_move_A": [["B", 2.5], ["Si", 1.68], ["Si", 1.06], ["Si", 1.0]], "B_at_the_top": {"height_A": 0.07, "neighbours_A": {"Si": [2.01, 2.05, 2.05], "Ti": [2.16, 2.37]}, "next_atom_beyond_those_A": 2.65, "Voronoi_volume_A3": 10.7, "Bader_charge_e": -1.78}, "top_over_its_two_ends_eV": {"r²SCAN": [1.16, 0.79]}, "top_over_the_lowest_form_eV": {"r²SCAN": 1.43}}, {"hop": 6, "between_forms": ["A", "F"], "atoms_that_move_A": [["B", 2.42], ["Si", 1.66]], "B_at_the_top": {"height_A": 2.76, "neighbours_A": {"Si": [2.0, 2.04]}, "next_atom_beyond_those_A": 2.33, "Voronoi_volume_A3": 11.4, "Bader_charge_e": -1.55}, "top_over_its_two_ends_eV": {"r²SCAN": [1.65, 0.58]}, "top_over_the_lowest_form_eV": {"r²SCAN": 1.65}}], "lowest_route_along_[1-10]": {"hops_in_a_repeat": 3, "repeat_A": {"[1-10]": 4.76, "normal to [1-10]": 0.0}, "highest_hop": 4, "migration_barrier_eV": {"r²SCAN": 1.3, "PBEsol": 1.4, "RPBE": 1.16}}, "lowest_route_along_the_normal_to_[1-10]": {"hops_in_a_repeat": 6, "repeat_A": {"[1-10]": 1.16, "normal to [1-10]": 7.52}, "highest_hop": 6, "migration_barrier_eV": {"r²SCAN": 1.65, "PBEsol": 1.69, "RPBE": 1.55}}}], "result": {"in the perfect crystal": {"migration_barrier_eV": {"r²SCAN": 1.71, "PBEsol": 1.75, "RPBE": 1.6}}, "along [1-10]": {"migration_barrier_eV": {"r²SCAN": 1.3, "PBEsol": 1.4, "RPBE": 1.16}}, "along the normal to [1-10]": {"migration_barrier_eV": {"r²SCAN": 1.65, "PBEsol": 1.69, "RPBE": 1.55}}, "segregation_energy_eV_negative_if_bound": {"r²SCAN": -0.74, "PBEsol": -0.85, "RPBE": -0.72}, "easiest_top_over_the_lowest_state_in_the_perfect_crystal_eV": {"r²SCAN": 0.56, "PBEsol": 0.55, "RPBE": 0.44}, "easiest_direction_less_the_perfect_crystal_eV": {"r²SCAN": -0.41, "PBEsol": -0.35, "RPBE": -0.44}, "agreement": "The methods agree on the sign. In r²SCAN, PBEsol and RPBE the migration barrier is lower along the boundary. They span 0.09 eV, or 20% of the largest.", "with_the_segregation_energy_counted": {"about": "That difference plus the segregation energy is the change in the activation energy of the flux that this defect carries, while it's dilute and in equilibrium with the perfect crystal. A strongly bound one soon fills its sites, and then gains less. Another defect may carry more.", "easiest_direction_less_the_perfect_crystal_eV": {"r²SCAN": -1.15, "PBEsol": -1.21, "RPBE": -1.16}, "agreement": "The methods agree on the sign. In r²SCAN, PBEsol and RPBE that flux has a lower activation energy along the boundary. They span 0.06 eV, or 5% of the largest."}, "log10_rates": {"about": "The common logarithm of (kT/h) exp(−E/kT), per second, with that migration barrier as E. The prefactor is assumed, and entropies and correlation are left out, so it may be off by a few powers of ten. It's for a defect that is already there.", "at_100_C": {"easiest direction": {"r²SCAN": -4.7, "PBEsol": -6.0, "RPBE": -2.8, "spread": 3.2}, "perfect crystal": {"r²SCAN": -10.2, "PBEsol": -10.7, "RPBE": -8.7, "spread": 2.0}}, "at_400_C": {"easiest direction": {"r²SCAN": 3.4, "PBEsol": 2.7, "RPBE": 4.5, "spread": 1.8}, "perfect crystal": {"r²SCAN": 0.3, "PBEsol": 0.0, "RPBE": 1.2, "spread": 1.2}}}}, "structures": {"of": "B as an interstitial, at the boundary, relaxed in r²SCAN", "cell_A": [[9.5151, 0.0, 0.0], [3.6002, 7.5218, 0.0], [0.0, 0.0, 28.5201]], "boundary_at_z_A": 14.26, "symbols": "Si Si Si Ti Ti Si Si Ti Si Ti Si Si Si Ti Ti Si Si Ti Si Ti Si Si Si Si Ti Ti Si Si Si Si Ti Ti Si Si Si Si Ti Ti Si Si Si Si Ti Ti Si Si Si Si Ti Si Ti Si Si Si Ti Ti Si Si Si Si Ti Ti Si Si Si Si Ti Ti Si Si Si Si Ti Ti Si Si Si Si Ti Ti Si Si Si Si Si Si Ti Ti Si Si Si Si Ti Ti Si Si Si Si Ti Ti Si Si Si Si Ti Ti Si Si Si Si Ti Si Ti Si Si Si Ti Ti Si Si Si Si Ti Ti Si Si Si Si Ti Ti Si Si Si Si Ti Ti Si Si Si Si Ti Ti Si Si B", "lowest_form_A": [[0.09, 6.03, 0.62], [2.33, 2.71, 0.8], [2.41, 7.12, 0.99], [-0.02, 3.61, 1.32], [1.09, 0.76, 1.96], [1.09, 3.11, 26.73], [-0.12, 5.99, 26.88], [3.6, 1.86, 27.32], [1.19, 0.91, 28.02], [2.4, 4.92, 28.02], [4.85, 6.03, 0.62], [7.09, 2.71, 0.8], [7.17, 7.12, 0.99], [4.74, 3.61, 1.32], [5.85, 0.76, 1.96], [5.85, 3.11, 26.73], [4.64, 5.99, 26.88], [8.36, 1.86, 27.32], [5.94, 0.91, 28.02], [7.16, 4.92, 28.02], [2.35, 4.87, 2.13], [3.52, 1.9, 2.76], [0.03, 5.93, 3.01], [1.17, 3.08, 3.51], [2.38, 7.06, 3.67], [3.53, 4.17, 4.31], [1.13, 0.72, 4.5], [1.17, 5.33, 5.12], [3.57, 1.82, 5.27], [3.6, 6.44, 5.84], [1.18, 2.96, 6.05], [2.35, 0.06, 6.64], [3.53, 4.13, 6.85], [-0.06, 1.22, 7.43], [1.21, 5.23, 7.61], [2.4, 2.33, 8.19], [3.58, 6.39, 8.38], [-0.0, 3.47, 9.0], [2.33, 0.03, 9.19], [2.37, 4.62, 9.76], [0.06, 1.11, 9.94], [0.04, 5.74, 10.5], [2.37, 2.28, 10.76], [2.4, 6.87, 11.31], [-0.04, 3.47, 11.57], [1.19, 0.45, 12.16], [2.26, 4.57, 12.25], [3.72, 1.38, 12.68], [-0.03, 5.67, 13.05], [2.36, 6.68, 13.76], [1.32, 2.64, 13.74], [3.48, 1.4, 14.93], [1.26, 4.83, 15.06], [1.18, 0.36, 15.23], [3.62, 3.84, 15.58], [2.52, 6.75, 16.22], [1.25, 2.64, 16.38], [0.09, 5.6, 17.03], [3.56, 1.57, 17.3], [2.43, 4.43, 17.77], [1.22, 0.45, 17.93], [0.07, 3.34, 18.57], [2.47, 6.78, 18.76], [2.42, 2.19, 19.39], [0.03, 5.69, 19.54], [0.0, 1.08, 20.11], [2.42, 4.55, 20.32], [1.25, 7.45, 20.9], [0.06, 3.39, 21.11], [3.65, 6.31, 21.69], [2.38, 2.3, 21.89], [1.2, 5.2, 22.44], [0.02, 1.14, 22.65], [3.6, 4.06, 23.26], [1.27, 7.51, 23.44], [1.24, 2.9, 24.07], [3.57, 6.43, 24.21], [3.55, 1.79, 24.78], [1.24, 5.24, 24.98], [1.2, 0.69, 25.59], [3.62, 4.06, 25.83], [2.4, 7.06, 26.37], [7.1, 4.87, 2.13], [8.28, 1.9, 2.76], [4.79, 5.93, 3.02], [5.93, 3.08, 3.51], [7.14, 7.06, 3.67], [8.29, 4.17, 4.31], [5.88, 0.72, 4.5], [5.93, 5.33, 5.13], [8.33, 1.82, 5.27], [8.35, 6.44, 5.84], [5.93, 2.96, 6.05], [7.1, 0.07, 6.63], [8.29, 4.12, 6.85], [4.7, 1.21, 7.42], [5.98, 5.23, 7.62], [7.16, 2.33, 8.18], [8.33, 6.38, 8.38], [4.75, 3.46, 8.98], [7.08, 0.02, 9.17], [7.11, 4.63, 9.79], [4.79, 1.09, 9.94], [4.79, 5.74, 10.52], [7.12, 2.27, 10.73], [7.16, 6.81, 11.32], [4.86, 3.49, 11.48], [5.96, 0.49, 12.11], [7.25, 4.4, 12.48], [8.49, 1.56, 12.65], [4.68, 5.58, 13.06], [7.11, 6.55, 13.78], [5.86, 2.63, 13.78], [8.19, 1.48, 14.91], [6.01, 4.81, 15.09], [5.92, 0.34, 15.23], [8.37, 3.9, 15.58], [7.27, 6.72, 16.26], [6.0, 2.63, 16.4], [4.82, 5.61, 17.03], [8.33, 1.58, 17.29], [7.18, 4.43, 17.77], [5.97, 0.45, 17.93], [4.82, 3.34, 18.57], [7.23, 6.78, 18.78], [7.18, 2.18, 19.4], [4.78, 5.69, 19.54], [4.76, 1.08, 20.11], [7.18, 4.55, 20.32], [6.01, 7.46, 20.9], [4.82, 3.4, 21.12], [8.41, 6.31, 21.69], [7.13, 2.29, 21.89], [5.96, 5.2, 22.44], [4.78, 1.14, 22.66], [8.36, 4.06, 23.26], [6.03, 7.51, 23.45], [6.0, 2.9, 24.07], [8.33, 6.43, 24.21], [8.31, 1.79, 24.78], [6.0, 5.24, 24.98], [5.96, 0.69, 25.59], [8.38, 4.06, 25.83], [7.15, 7.06, 26.37], [3.62, 3.42, 13.16]], "top_of_the_easiest_route_A": [[0.09, 6.03, 0.62], [2.33, 2.71, 0.8], [2.41, 7.12, 0.99], [-0.02, 3.61, 1.32], [1.09, 0.76, 1.96], [1.09, 3.11, 26.73], [-0.12, 5.99, 26.88], [3.6, 1.86, 27.32], [1.19, 0.91, 28.02], [2.4, 4.92, 28.02], [4.85, 6.03, 0.62], [7.09, 2.71, 0.8], [7.17, 7.12, 0.99], [4.74, 3.61, 1.32], [5.85, 0.76, 1.96], [5.85, 3.11, 26.73], [4.64, 5.99, 26.88], [8.36, 1.86, 27.32], [5.94, 0.91, 28.02], [7.16, 4.92, 28.02], [2.35, 4.87, 2.13], [3.52, 1.89, 2.76], [0.03, 5.92, 3.01], [1.17, 3.07, 3.5], [2.38, 7.05, 3.66], [3.53, 4.16, 4.29], [1.12, 0.72, 4.49], [1.17, 5.32, 5.11], [3.56, 1.81, 5.26], [3.59, 6.42, 5.82], [1.17, 2.96, 6.03], [2.34, 0.05, 6.62], [3.53, 4.12, 6.83], [-0.05, 1.19, 7.38], [1.22, 5.21, 7.61], [2.39, 2.32, 8.15], [3.56, 6.37, 8.36], [-0.01, 3.46, 8.99], [2.32, 0.01, 9.15], [2.34, 4.62, 9.78], [-0.06, 1.1, 9.85], [0.04, 5.7, 10.5], [2.36, 2.27, 10.67], [2.36, 6.82, 11.29], [-0.02, 3.43, 11.58], [1.14, 0.44, 11.88], [2.47, 4.4, 12.45], [3.67, 1.53, 12.61], [-0.04, 5.67, 13.05], [2.42, 6.6, 13.76], [1.22, 2.51, 13.75], [3.72, 1.49, 14.9], [1.24, 4.8, 15.02], [1.2, 0.49, 15.64], [3.63, 3.92, 15.59], [2.51, 6.73, 16.26], [1.28, 2.74, 16.44], [0.12, 5.59, 17.05], [3.6, 1.58, 17.31], [2.48, 4.46, 17.81], [1.25, 0.45, 18.05], [0.09, 3.35, 18.6], [2.5, 6.8, 18.8], [2.46, 2.21, 19.42], [0.05, 5.7, 19.56], [0.01, 1.1, 20.16], [2.45, 4.56, 20.34], [1.27, 7.46, 20.92], [0.09, 3.4, 21.14], [3.67, 6.32, 21.71], [2.39, 2.3, 21.91], [1.21, 5.2, 22.46], [0.04, 1.15, 22.68], [3.61, 4.06, 23.27], [1.29, 7.51, 23.46], [1.25, 2.9, 24.08], [3.58, 6.43, 24.22], [3.56, 1.8, 24.79], [1.25, 5.25, 24.99], [1.21, 0.7, 25.59], [3.62, 4.06, 25.84], [2.4, 7.06, 26.38], [7.1, 4.87, 2.13], [8.28, 1.89, 2.75], [4.79, 5.92, 3.01], [5.92, 3.07, 3.5], [7.13, 7.05, 3.66], [8.29, 4.16, 4.3], [5.88, 0.72, 4.49], [5.92, 5.32, 5.12], [8.32, 1.81, 5.25], [8.35, 6.42, 5.83], [5.93, 2.95, 6.04], [7.1, 0.05, 6.61], [8.29, 4.11, 6.84], [4.7, 1.19, 7.41], [5.98, 5.21, 7.6], [7.15, 2.31, 8.16], [8.32, 6.36, 8.38], [4.75, 3.45, 8.97], [7.05, -0.01, 9.15], [7.1, 4.61, 9.79], [4.78, 1.09, 9.92], [4.8, 5.7, 10.47], [7.1, 2.26, 10.68], [7.17, 6.81, 11.28], [4.74, 3.44, 11.54], [5.94, 0.46, 12.06], [7.22, 4.42, 12.42], [8.4, 1.52, 12.62], [4.76, 5.65, 13.02], [7.04, 6.68, 13.77], [5.96, 2.58, 13.76], [8.21, 1.44, 14.9], [6.08, 4.81, 15.04], [5.97, 0.32, 15.26], [8.41, 3.85, 15.65], [7.34, 6.74, 16.25], [6.05, 2.63, 16.41], [4.89, 5.61, 17.04], [8.35, 1.58, 17.31], [7.21, 4.44, 17.8], [6.0, 0.45, 17.96], [4.86, 3.35, 18.59], [7.27, 6.78, 18.8], [7.2, 2.19, 19.41], [4.8, 5.7, 19.56], [4.79, 1.08, 20.13], [7.2, 4.56, 20.34], [6.02, 7.46, 20.92], [4.84, 3.4, 21.13], [8.43, 6.31, 21.71], [7.15, 2.3, 21.91], [5.97, 5.2, 22.46], [4.8, 1.14, 22.67], [8.37, 4.07, 23.27], [6.05, 7.51, 23.46], [6.01, 2.9, 24.08], [8.34, 6.43, 24.22], [8.32, 1.8, 24.79], [6.01, 5.25, 24.99], [5.96, 0.7, 25.59], [8.38, 4.06, 25.84], [7.16, 7.06, 26.38], [1.33, 0.18, 13.78]]}, "run_times": ["search for forms and paths on the learned potential PET-MAD (145 atoms): 5,564 s on 16 vCPUs (Intel Xeon).", "r²SCAN relaxations of forms, paths and saddles in the DFT code, 40 runs (97 to 145 atoms): 74 to 1,704 s each on 8 vCPUs (AMD EPYC, AMD EPYC 9755).", "search for forms and paths on the learned potential PET-MAD, 15 runs (97 to 145 atoms): 2 to 1,703 s each on 8 vCPUs (AMD EPYC, Intel Xeon).", "r²SCAN single point, with a search for lower electronic states, in the DFT code, 12 runs (145 atoms): 29 to 52 s each on one H100.", "PBEsol stresses of the perfect crystal, for its lattice, in the DFT code (6 atoms): 76 s on 16 vCPUs (AMD EPYC).", "PBEsol single point, with a search for lower electronic states, in the DFT code, 4 runs (144 to 145 atoms): 19 to 27 s each on one H100.", "RPBE stresses of the perfect crystal, for its lattice, in the DFT code (6 atoms): 59 s on 16 vCPUs (AMD EPYC).", "RPBE single point, with a search for lower electronic states, in the DFT code, 4 runs (144 to 145 atoms): 17 to 22 s each on one H100.", "r²SCAN single point, with a search for lower electronic states, in the DFT code (144 atoms): 26 s on one H200.", "r²SCAN single point, with a search for lower electronic states, in the DFT code, 3 runs (96 to 97 atoms): 278 to 423 s each on 8 vCPUs (AMD EPYC, AMD EPYC 9755).", "PBEsol single point, with a search for lower electronic states, in the DFT code, 3 runs (96 to 97 atoms): 115 to 195 s each on 8 vCPUs (AMD EPYC, AMD EPYC 9755).", "RPBE single point, with a search for lower electronic states, in the DFT code, 3 runs (96 to 97 atoms): 99 to 142 s each on 8 vCPUs (AMD EPYC, AMD EPYC 9755)."]}